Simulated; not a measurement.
{"series": "Ordered monolayers: R = phenyl; bare anatase TiO₂(101); 5.17 molecules per nm²", "what_changes": "the head", "about": "These values are gathered from the members' own records, and the series may have further members that aren't given here. A pair of members is compared in the methods that have both. The methods disagree on it if two put it in opposite orders, each by more than any stated margin, and it's otherwise too close to tell if one is within that margin. Signs are counted likewise. A percentage is null where the mean size is within the margin. Agreement between methods doesn't show that they're right.", "quantities": [{"quantity": "the energy of the equation, per molecule, in eV", "methods_and_checks": ["Plane-wave PAW DFT in VASP 6.6.1, at 0 K with no vibrations. rev-vdW-DF2 relaxed the structures, and r²SCAN+rVV10, optB88-vdW and BEEF-vdW are single points on those. These calculations missed our marks against measured monolayers, as their changes of work function are off by 69 to 87%, mostly too negative, and their energies are unchecked. A second, harder search of 55 random layers found a packing over 0.1 eV lower for 3 of them, by up to 0.3 eV (16%). It moved their changes of work function, which depend strongly on the packing, by about 0.14 eV (12%) on average, and by up to 1.6 eV."], "members": [{"member": "R–COOH → RCOO* + H*", "note": "Protons moved as it relaxed. In each cell the molecules have given 1 to the face, where by the equation they give 2. The values are of the relaxed structure.", "rev-vdW-DF2": -1.33, "r²SCAN+rVV10": -1.52, "optB88-vdW": -1.59, "BEEF-vdW": -0.8}, {"member": "R–NH₂ → RNH₂*", "rev-vdW-DF2": -1.0, "r²SCAN+rVV10": -1.17, "optB88-vdW": -1.24, "BEEF-vdW": -0.48}, {"member": "R–OH → RO* + H*", "rev-vdW-DF2": -1.03, "r²SCAN+rVV10": -1.22, "optB88-vdW": -1.27, "BEEF-vdW": -0.64}, {"member": "R–SH → RS* + H*", "note": "Not every molecule has a bond to the face, going by distances. Protons moved as it relaxed. In each cell the molecules have given 1 to the face, where by the equation they give 2. The values are of the relaxed structure.", "rev-vdW-DF2": -0.74, "r²SCAN+rVV10": -0.88, "optB88-vdW": -0.96, "BEEF-vdW": -0.27}, {"member": "R–SO₃H → RSO₃* + H*", "rev-vdW-DF2": -1.41, "r²SCAN+rVV10": -1.68, "optB88-vdW": -1.72, "BEEF-vdW": -0.68}], "agreement": {"margin": 0.1, "all methods": {"on_each_member's_sign": {"agree": 5, "disagree": 0}, "on_each_pair's_order": {"agree": 7, "disagree": 1, "too_close_to_tell": 2}}, "r²SCAN+rVV10 against rev-vdW-DF2": {"on_each_member's_sign": {"agree": 5, "disagree": 0}, "on_each_pair's_order": {"agree": 8, "disagree": 0, "too_close_to_tell": 2}, "mean_difference": -0.192, "mean_absolute_difference_as_percent_of_the_mean_size": 17.4, "mean_absolute_difference_in_changes_between_members_as_percent_of_their_mean_size": 16.8}, "optB88-vdW against rev-vdW-DF2": {"on_each_member's_sign": {"agree": 5, "disagree": 0}, "on_each_pair's_order": {"agree": 8, "disagree": 0, "too_close_to_tell": 2}, "mean_difference": -0.254, "mean_absolute_difference_as_percent_of_the_mean_size": 23.0, "mean_absolute_difference_in_changes_between_members_as_percent_of_their_mean_size": 12.0}, "BEEF-vdW against rev-vdW-DF2": {"on_each_member's_sign": {"agree": 5, "disagree": 0}, "on_each_pair's_order": {"agree": 7, "disagree": 0, "too_close_to_tell": 3}, "mean_difference": 0.528, "mean_absolute_difference_as_percent_of_the_mean_size": 47.9, "mean_absolute_difference_in_changes_between_members_as_percent_of_their_mean_size": 44.3}}}, {"quantity": "the change of work function, in eV", "methods_and_checks": ["Plane-wave PAW DFT in VASP 6.6.1, at 0 K with no vibrations. rev-vdW-DF2 relaxed the structures, and r²SCAN+rVV10, optB88-vdW and BEEF-vdW are single points on those. These calculations missed our marks against measured monolayers, as their changes of work function are off by 69 to 87%, mostly too negative, and their energies are unchecked. A second, harder search of 55 random layers found a packing over 0.1 eV lower for 3 of them, by up to 0.3 eV (16%). It moved their changes of work function, which depend strongly on the packing, by about 0.14 eV (12%) on average, and by up to 1.6 eV."], "members": [{"member": "R–COOH → RCOO* + H*", "note": "Protons moved as it relaxed. In each cell the molecules have given 1 to the face, where by the equation they give 2. The values are of the relaxed structure.", "rev-vdW-DF2": -2.13, "r²SCAN+rVV10": -2.15, "optB88-vdW": -2.14, "BEEF-vdW": -2.09}, {"member": "R–NH₂ → RNH₂*", "rev-vdW-DF2": -2.34, "r²SCAN+rVV10": -2.37, "optB88-vdW": -2.35, "BEEF-vdW": -2.34}, {"member": "R–OH → RO* + H*", "rev-vdW-DF2": -1.68, "r²SCAN+rVV10": -1.57, "optB88-vdW": -1.68, "BEEF-vdW": -1.59}, {"member": "R–SH → RS* + H*", "note": "Not every molecule has a bond to the face, going by distances. Protons moved as it relaxed. In each cell the molecules have given 1 to the face, where by the equation they give 2. The values are of the relaxed structure.", "rev-vdW-DF2": -1.34, "r²SCAN+rVV10": -1.31, "optB88-vdW": -1.35, "BEEF-vdW": -1.29}, {"member": "R–SO₃H → RSO₃* + H*", "rev-vdW-DF2": -1.35, "r²SCAN+rVV10": -1.27, "optB88-vdW": -1.35, "BEEF-vdW": -1.27}], "agreement": {"margin": 0.3, "all methods": {"on_each_member's_sign": {"agree": 5, "disagree": 0}, "on_each_pair's_order": {"agree": 6, "disagree": 0, "too_close_to_tell": 4}}, "r²SCAN+rVV10 against rev-vdW-DF2": {"on_each_member's_sign": {"agree": 5, "disagree": 0}, "on_each_pair's_order": {"agree": 6, "disagree": 0, "too_close_to_tell": 4}, "mean_difference": 0.034, "mean_absolute_difference_as_percent_of_the_mean_size": 3.1, "mean_absolute_difference_in_changes_between_members_as_percent_of_their_mean_size": 13.7}, "optB88-vdW against rev-vdW-DF2": {"on_each_member's_sign": {"agree": 5, "disagree": 0}, "on_each_pair's_order": {"agree": 8, "disagree": 0, "too_close_to_tell": 2}, "mean_difference": -0.006, "mean_absolute_difference_as_percent_of_the_mean_size": 0.3, "mean_absolute_difference_in_changes_between_members_as_percent_of_their_mean_size": 1.1}, "BEEF-vdW against rev-vdW-DF2": {"on_each_member's_sign": {"agree": 5, "disagree": 0}, "on_each_pair's_order": {"agree": 7, "disagree": 0, "too_close_to_tell": 3}, "mean_difference": 0.052, "mean_absolute_difference_as_percent_of_the_mean_size": 2.9, "mean_absolute_difference_in_changes_between_members_as_percent_of_their_mean_size": 7.9}}}]}